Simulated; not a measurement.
{"capacitor": "A film of polar (Pca2₁) Hf₀.₅Zr₀.₅O₂ (001), 8 cation planes thick, at the polar bulk's lattice, between Mo(110) electrodes, polarised upwards, with one added O atom between cation planes 1 and 2", "model": "It's a periodic stack at 0 K, which starts as one domain with abrupt, coherent interfaces, though the search may move their outermost anions. One slab of the electrode joins the film's top to the next image's bottom, which shorts the capacitor. The cell's area is 79.2 Å², each plane has 6 of the film's cations, and the electrodes are strained onto it. The alloy is one ordered arrangement, with the same composition in every layer, so its gap can differ from a random alloy's. Unless a change is named, the film starts stoichiometric, with each face ending in half of a plane of O, one for each outermost cation. Polarisation is counted from the cubic fluorite's, with every O kept between its two planes of cations.", "method": "Plane-wave PAW DFT in VASP 6.6.1 at 520 eV, with 2 irreducible k-points, Gaussian smearing of 0.15 eV and no spin. For each face the learned potential PET-MAD proposed structures, from a basin-hopping search of the registry and the outermost atoms' places, at one orientation of the electrode. Where it found several low ones, they were ranked by three DFT steps each, in a film of 6 cation planes whose middle was held as in the bulk. The whole stack's atoms and its third cell vector were then relaxed in r²SCAN+rVV10, with PET-MAD proposing the steps. Every other method is a single point on that structure. In that relaxed stack PET-MAD tried 24 places for the atom. Its lowest was relaxed in r²SCAN+rVV10, as a neutral cell. The defect repeats every 79 Å² (1.3×10¹⁴ cm⁻²), with its nearest image 5.2 Å away. A defect can trade electrons with the electrodes, and a charged one is then a sheet of charge, which can cost more than a dilute one would. The O comes from O₂ at 0 K, with no zero-point energy or correction of the molecule's binding. Where atoms took each other's sites, the defect is given where it ended. The bands' shifts are those of the electrostatic potential at the cations. A barrier is the distance from the Fermi level to the film's band edge, extrapolated to its outermost cations along the straight line of the electrostatic potential at its middle's atoms, whose slope is the field. In a polar (001) fluorite that line is fitted with a tail from each face, which falls to 31% a plane, so its field is the one that the middle would have without the faces' distortions. r²SCAN+rVV10's edges are those of a crystal that repeats the film's middle, on a Γ-centred mesh and without spin–orbit coupling. A layer's offset is null where it lacks a fifth or more of the bulk's anions.", "known_errors": "These energies have no measured values to be checked against. Faces of nearly the same energy can have very different barriers, and the search can miss a lower one. Between HfO₂, Hf₀.₅Zr₀.₅O₂ and ZrO₂ on one electrode, beyond the usual shift between those films, 30% of the barriers differed by over 0.25 eV (14% of their mean), and the worst by 2.5 eV, which can reverse the change on switching. So such a difference may come from the face that was found, and not from the film or electrode.", "numerical_checks": "The relaxation took 5 DFT points, and left a largest force of 0.017 eV/Å. A single point with spin ended with no moment over 0.05 µB.", "doubts": ["Some of these results are doubtful; see the notes after them."], "the_film's_bulk": {"lattice": "stress-free", "atoms_in_its_cell": 12, "that_cell's_r²SCAN+rVV10_edges_A": [5.245, 5.035, 5.057], "angles_deg": [90.0, 90.0, 90.0], "gaps_eV": {"r²SCAN+rVV10": 4.59, "PBEsol": 4.03, "LDA": 3.97, "RPBE": 4.14, "TASK": 5.33, "HSE06": 5.75}, "the_polar_phase's_r²SCAN+rVV10_polarisation_across_the_film_uC_per_cm2": 54.7, "its_PBEsol_optical_permittivity": 5.22}, "the_electrodes": {"crystal": "bcc Mo", "face": "Mo(110)", "r²SCAN+rVV10_bulk_a_b_c_A": [3.14, 3.14, 3.14], "principal_strains_to_fit_the_film_percent": [2.6, 0.7], "atomic_planes": 5, "atoms_in_its_first_plane": {"Mo": 11}}, "energy_to_make_it_eV": {"r²SCAN+rVV10": -2.31, "PBEsol": -2.1, "LDA": -2.44, "RPBE": -1.87, "the_methods_agree_in_sign": "yes", "PBEsol_on_a_finer_k-mesh": -2.09}, "without_the_defect": {"outcome": "It stays polar, with 98% of the bulk's polarisation across its middle.", "r²SCAN+rVV10_barriers_at_the_bottom_and_top_eV": {"for_electrons": [1.57, 1.49], "for_holes": [3.03, 3.11]}, "r²SCAN+rVV10_upward_field_MV_per_cm": -0.4}, "r²SCAN+rVV10_surroundings": {"the_moved_or_added_atom": {"height_above_the_bottom_cation_plane_A": 1.76, "its_nearest_atoms_A": "Hf 2.03; Hf 2.05; Zr 2.19; O 2.34; O 2.35; O 2.57; O 2.59; O 2.68", "Bader_charge_e": -1.26}, "electrons_that_the_electrode's_own_atoms_gain_at_the_bottom_and_top_by_Bader": [-0.52, -0.09], "cation_planes_from_the_bottom": {"height_A": [0.0, 2.54, 5.08, 7.63, 10.16, 12.69, 15.21, 17.7], "cations'_offset_above_their_layer's_anions_A": [null, 0.33, 0.24, 0.25, 0.26, 0.26, 0.25, null], "that_offset_in_the_bulk_A": [0.29, 0.29, 0.29, 0.29, 0.29, 0.29, 0.29, 0.29], "states_at_the_Fermi_level_per_eV_and_cation": [0.072, 0.004, 0.00019, 1.8e-05, 4.6e-05, 0.00064, 0.0082, 0.17], "cations'_mean_Bader_charge_e": [2.5, 2.66, 2.67, 2.67, 2.67, 2.67, 2.66, 2.29], "that_offset_without_the_defect_A": [null, 0.27, 0.28, 0.28, 0.29, 0.29, 0.28, null], "the_defect's_shift_of_the_bands_against_the_Fermi_level_eV": [0.22, 0.33, 0.38, 0.42, 0.33, 0.23, 0.13, 0.02]}}, "r²SCAN+rVV10_structure": {"formula": "O97Hf24Zr24Mo55", "cell_A": [[5.245, 0.0, 0.0], [0.005, 15.105, 0.0], [1.377, 2.763, 31.785]], "only_these_atoms_are_printed": "those within 4.5 Å of the defect", "atoms_x_y_z_A": "O 3.93 3.88 -1.29; O 3.38 14.25 -1.29; O 0.75 13.50 -1.23; O 0.55 1.86 -0.60; Zr 2.44 2.76 -0.14; Hf 4.98 15.09 -0.08; Zr 2.39 12.77 0.02; Hf 5.04 4.98 0.15; O 3.00 1.00 0.38; O 3.96 13.64 1.17; O 1.25 3.86 1.21; O 1.39 14.16 1.23; O 3.93 3.61 1.30; O 4.90 0.87 1.76; Zr 2.93 0.18 2.41; Hf 0.16 12.87 2.53; Hf 5.21 2.66 2.68; O 1.79 1.72 3.14; O 3.85 13.89 3.76; O 1.12 4.09 3.78; O 3.73 3.85 3.81; O 1.16 14.19 3.86; O 4.13 1.41 3.91; Zr 2.53 2.55 5.02; Hf 5.03 15.10 5.18; O 0.76 1.65 5.85"}, "notes_on_the_results": {"doubts": ["Atoms near the defect ended up to 1.3 Å from their sites, so the energy includes their moving, and it may be spread over several sites."]}, "run_times": ["r²SCAN+rVV10 relaxation of the film's bulk crystal in VASP (12 atoms): 974 s on 32 vCPUs (AMD EPYC).", "r²SCAN+rVV10, PBEsol, LDA, RPBE, TASK band edges of the film's bulk crystal in VASP (12 atoms): 110 s on 32 vCPUs (AMD EPYC).", "HSE06 band edges of the film's bulk crystal in VASP (12 atoms): 2,856 s on 32 vCPUs (AMD EPYC).", "r²SCAN+rVV10 Berry phases and PBEsol optical permittivity of the film's bulk crystal in VASP (12 atoms): 1,084 s on 32 vCPUs (AMD EPYC).", "r²SCAN+rVV10 relaxation of an electrode's bulk crystal in VASP (2 atoms): 164 s on 16 vCPUs (AMD EPYC).", "r²SCAN+rVV10 relaxation and single points of a molecule in VASP (2 atoms): 313 s on 16 vCPUs (AMD EPYC).", "search for an interface's structure with the learned potential PET-MAD, 2 runs (127 atoms): 973 to 1,125 s each on 32 vCPUs (AMD EPYC).", "first relaxation of a capacitor with the learned potential PET-MAD, 8 runs (163 to 199 atoms): 22 to 30 s each on 8 vCPUs (AMD EPYC).", "r²SCAN+rVV10 relaxation of a capacitor in VASP, with steps from PET-MAD, 10 runs (163 to 200 atoms): 1,521 to 5,478 s each on 32 vCPUs (AMD EPYC, Intel Xeon).", "search for a defect's site with the learned potential PET-MAD (199 atoms): 153 s on 32 vCPUs (AMD EPYC).", "r²SCAN+rVV10 single point of a capacitor in VASP, with Bader charges by critic2, 2 runs (199 to 200 atoms): 1,548 to 2,092 s each on 32 vCPUs (Intel Xeon).", "PBEsol, LDA, RPBE single points of a capacitor in VASP, 2 runs (199 to 200 atoms): 2,089 to 2,399 s each on 32 vCPUs (AMD EPYC).", "PBEsol single point of a capacitor in VASP, 2 runs (199 to 200 atoms): 1,332 to 1,777 s each on 32 vCPUs (AMD EPYC, Intel Xeon).", "r²SCAN+rVV10 single point of a capacitor with spin in VASP, 2 runs (199 to 200 atoms): 3,049 to 4,545 s each on 32 vCPUs (AMD EPYC).", "TASK single point of a capacitor in VASP (199 atoms): 3,344 s on 32 vCPUs (AMD EPYC).", "r²SCAN+rVV10 band edges and Berry phase of a crystal that repeats the film's middle in VASP (12 atoms): 83 s on 32 vCPUs (AMD EPYC)."]}